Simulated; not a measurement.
{"property": "energy of slip along a plane", "host": "ZnO", "host_structure": "wurtzite", "slip": "slip by 1/3[-1 2 -1 0] on (1 0 -1 0)", "series": ["The slip by 1/3[-1 2 -1 0] on (1 0 -1 0) in wurtzite crystals", "Slip in wurtzite ZnO"], "definition": "It's the generalised stacking-fault energy: the excess over the perfect crystal, for each unit of area, as the crystal above a plane slips on that below. Its highest value is the unstable fault energy, and isn't a dislocation's Peierls barrier. On the straight path the atoms and the cell relax only along the normal. Its second half mirrors its first. No atom relaxes along the vector, and the plane keeps its smallest cell, so a lower route may exist. Where the plane has unlike gaps between its layers of atoms, the curve is for one of them, which the structure shows.", "method": "r²SCAN, with plane waves and PAW, in a leaning periodic cell of 32 atoms with no vacuum, and one slip plane in its 22 Å. The learned potential PET-MAD mapped 121 shifts, up to 1.1 Å to either side of the straight path. It found no route over 4% lower, and r²SCAN's top fell by under 2% when it was shaken and freed sideways. The plane waves faded out smoothly about a cutoff of 540 eV, with Gaussian smearing of 0.05 eV, and energies are taken to zero width. It was relaxed on 8×5×1 k-points, and its energy is on 14×9×1. The DFT code's search for lower electronic states ran on each final structure, and included magnetic ones. HSE06, PBEsol and LDA repeated the highest points as single points on r²SCAN's structures, at 510, 510 and 510 eV. The structures were scaled by 0.999 for PBEsol and 0.986 for LDA, which brings the pure host to that functional's own volume. HSE06 took the coarser mesh, and its energies add r²SCAN's change from that to the finer one. There is no spin–orbit coupling, and no vibration or temperature. Neighbours are listed out to 2.40 Å, or to 1.22 times the nearest one's distance if that is more.", "known_errors": "The energy of slip hasn't been checked against measurements. Cells half as long again moved six curves' tops by 0.3% on average. A search on a wider grid, with about four times the points, found no lower unbroken path for any of 20 curves drawn at random.", "geometry_r2SCAN": {"vector_in_the_printed_cells_ang": [-3.236, 0.0, 0.0], "its_length_ang": 3.236, "gap_between_the_atomic_planes_ang": 1.868}, "straight_path": {"highest_energy_mJ_per_m2": {"r2SCAN": 1151, "HSE06": 1212, "PBEsol": 1095, "LDA": 1162}, "agreement": "The methods agree on the sign. They span 117, or 10% of their mean size.", "its_share_of_the_vector": 0.5, "steepest_slope_r2SCAN_GPa": 12.05, "curve_r2SCAN": {"share_of_the_vector": [0.083, 0.167, 0.25, 0.333, 0.417, 0.5], "energy_mJ_per_m2": [48.2, 196, 445, 761, 1041, 1151], "restoring_stress_GPa": [3.6, 7.39, 10.88, 11.93, 7.86, 0.0], "expansion_along_the_normal_ang": [0.0, -0.01, -0.01, 0.0, 0.03, 0.05], "gap_on_the_mesh_eV": [1.6, 1.58, 1.54, 1.47, 1.41, 1.39], "shortest_distance_across_the_plane_ang": ["O–Zn 1.98", "Zn–O 2.00", "O–Zn 2.06", "Zn–O 2.16", "Zn–O 2.32", "O–Zn 2.50"]}, "at_the_highest_point_r2SCAN": {"on_the_coarser_mesh_mJ_per_m2": 1151, "nearest_inequivalent_atoms": [{"element": "Zn", "height_ang": -0.97, "neighbours_ang": "1 O at 1.980, 2 O at 1.992", "bader_charge_e": 1.29}, {"element": "O", "height_ang": -0.9, "neighbours_ang": "1 Zn at 1.980, 2 Zn at 2.008", "bader_charge_e": -1.28}, {"element": "O", "height_ang": 0.83, "neighbours_ang": "1 Zn at 1.980, 2 Zn at 2.008", "bader_charge_e": -1.28}, {"element": "Zn", "height_ang": 0.9, "neighbours_ang": "1 O at 1.980, 2 O at 1.992", "bader_charge_e": 1.29}, {"element": "Zn", "height_ang": 1.84, "neighbours_ang": "1 O at 1.971, 1 O at 1.979, 2 O at 2.008", "bader_charge_e": 1.27}, {"element": "O", "height_ang": 1.88, "neighbours_ang": "1 Zn at 1.961, 1 Zn at 1.979, 2 Zn at 1.992", "bader_charge_e": -1.27}], "cell_ang": [[3.236, 0.0, 0.0], [0.0, 5.212, 0.0], [-1.618, 0.0, 22.466]], "atoms_ang": ["Zn 0.000 0.007 0.914", "O 0.000 3.240 0.905", "Zn 1.618 2.613 1.839", "O 1.618 0.634 1.849", "Zn 1.618 0.007 3.718", "O 1.618 3.240 3.706", "Zn 0.000 2.613 4.639", "O 0.000 0.634 4.654", "Zn 0.000 0.007 6.525", "O 0.000 3.240 6.504", "Zn 1.618 2.613 7.437", "O 1.618 0.634 7.464", "Zn 1.618 0.007 9.333", "O 1.618 3.240 9.296", "Zn 0.000 2.613 10.274", "O 0.000 0.634 10.343", "Zn 1.618 0.007 12.143", "O 1.618 3.240 12.074", "Zn 0.000 2.613 13.084", "O 0.000 0.634 13.121", "Zn 0.000 0.007 14.980", "O 0.000 3.240 14.953", "Zn 1.618 2.613 15.892", "O 1.618 0.634 15.913", "Zn 1.618 0.007 17.778", "O 1.618 3.240 17.763", "Zn 0.000 2.613 18.699", "O 0.000 0.634 18.711", "Zn 0.000 0.007 20.578", "O 0.000 3.240 20.568", "Zn 1.618 2.613 21.503", "O 1.618 0.634 21.512"]}}, "perfect_crystal_r2SCAN": {"space_group": "P6_3mc (186)", "unstrained_cell_to_which_the_indices_refer": {"a_ang": 3.236, "b_ang": 3.236, "c_ang": 5.212, "alpha": 90.0, "beta": 90.0, "gamma": 120.0}, "bulk_modulus_at_fixed_shape_and_sites_GPa": 150, "unstrained_gap_eV": 1.26, "atoms": [{"element": "Zn", "neighbours_ang": "3 O at 1.971, 1 O at 1.979", "bader_charge_e": 1.29}, {"element": "O", "neighbours_ang": "3 Zn at 1.971, 1 Zn at 1.979", "bader_charge_e": -1.29}]}, "run_times": ["r²SCAN relaxation of the perfect crystal, in the DFT code (4 atoms): 13 s on 8 vCPUs (AMD EPYC).", "a search of paths of slip on the learned potential PET-MAD (20 atoms): 27 s on 16 vCPUs (AMD EPYC).", "r²SCAN single points of the perfect crystal, in the DFT code (32 atoms): 72 s on 8 vCPUs (Intel Xeon).", "r²SCAN relaxations and single points along a slip, in the DFT code, 7 runs (32 atoms): 62 to 150 s each on 16 vCPUs (AMD EPYC, AMD EPYC 9755, Intel Xeon, Intel Xeon 6975P-C).", "HSE06 single points on r²SCAN's structures, in the DFT code (32 atoms): 357 s on 16 vCPUs (Intel Xeon).", "PBEsol search for the perfect crystal's volume, in the DFT code (4 atoms): 4 s on 8 vCPUs (AMD EPYC).", "PBEsol single points on r²SCAN's structures, in the DFT code (32 atoms): 204 s on 16 vCPUs (Intel Xeon).", "LDA search for the perfect crystal's volume, in the DFT code (4 atoms): 6 s on 8 vCPUs (AMD EPYC).", "LDA single points on r²SCAN's structures, in the DFT code (32 atoms): 81 s on 16 vCPUs (Intel Xeon)."]}